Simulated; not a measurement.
{"reaction": "Ti(CH3)2Cp2 + HCOOH → Ti(HCOO)(CH3)2Cp + CpH", "what": "Protolysis in the gas: the HCOO of HCOOH takes the place of Cp on Ti, and that leaves with its H.", "abbreviations": {"CpH": "cyclopentadiene, C5H6", "Cp": "cyclopentadienyl, C5H5", "HCOO": "formate"}, "about": "One reaction of two uncharged molecules in the gas. The first is a precursor for atomic layer or chemical vapour deposition, a fragment of one or the product of its earlier exchanges, and the other a co-reactant, etchant, by-product or radical that it may meet. Such reactions run where doses overlap, and are only analogues of those on a surface. The reaction was listed by rule, so the same pair may react faster in another way, and its molecules may never have been made. Each is taken as a monomer, though some, such as BH3 and many of Al's, dimerise. Formulas show which atoms are joined, and no multiple bonds.", "method": {"program": "PySCF 2.15.1, in Gaussian basis sets with density fitting. Elements beyond Kr have scalar-relativistic core potentials, and lighter ones no relativity.", "search": "The learned potential OrbMol-v2 searched each molecule's shapes, conformers and spins. It sought the path from random guesses with the bonds half made, and by drawing the free molecules together, and followed each saddle down on both sides. Isomers of one complex are taken to interconvert freely.", "structures": "The lowest few forms of each molecule and the lowest path's saddles were relaxed in ωB97X-D3(BJ), in def2-TZVP with def2-SVP on C and H. So were that path's intermediates, and the reactants' complex and the deepest one where the potential binds them by over 34 kJ/mol, in one whole spin. That functional also gave the harmonic vibrations (by finite differences), the dipoles, the Mayer bond orders and the Hirshfeld charges, whose free atoms are spherical, spin-restricted Hartree–Fock ones.", "energies": "Single points on those structures in def2-TZVPD, with no counterpoise correction. ωB97M-V is the main method, and each molecule has the spin that is lowest in it. Open shells are unrestricted, and so is a singlet saddle, pair's complex or molecule with a partly filled d shell, where ωB97X-D3(BJ) finds that lower. Those states were tested for stability only in that functional, from which the others start. The d⁰ molecules of Cr, Ru and Os were tested too, unless a doubt says otherwise, but are taken as open shells only where all four functionals prefer that by 8 kJ/mol or more, since exact exchange favours it. Other singlet molecules are restricted and untested. r²SCAN has no exact exchange, and usually puts barriers too low. Spin–orbit coupling is left out, but for the levels of free O, OH and halogen atoms, which are from separate first-order PBE0 runs in our DFT code.", "thermal_terms": "Ideal gases at 1 bar, of rigid rotors with unscaled harmonic vibrations, each in one conformer. The entropy of modes under about 100 cm⁻¹ is damped by Grimme's formula. All the methods share these terms.", "rates": "Transition-state theory from the free reactants over each saddle, with Eckart's tunnelling. That is in series with their meeting, as hard spheres 5 Å across, and with the products' parting, by detailed balance with such a meeting (or for a single product, with its falling apart at kT/h). They're forward rates, in the limit of high pressure, with any complex in a steady state. An error of 10 kJ/mol changes one eightfold at 300 °C. The shared entropies' error can be tenfold too, and isn't in the spread."}, "known_errors": ["Against measurements on small molecules, ωB97M-V missed three of our five marks. Its reaction enthalpies are off by 7 kJ/mol on average (8%) in 27 cases with no transition metal, which passed, and by 20 (24%) in 14 with one, which missed. Its 16 rates of abstraction are off threefold on average, which passed. Its 12 other rates are off twentyfold, and their changes between like cases by 106%, which missed. The worst are its only two of transition metals: Ti(NMe2)4 with NH3 is ten million times too slow, for no known reason, and Fe(CO)4 with H2, which changes spin, 20,000 times too fast. Its 20 activation energies are off by 7 kJ/mol (42%), which missed. In that order CCSD(T), which lacks that Ti case, is off by 6%, 16%, elevenfold, eightfold and 21%. Four more cases have no calculated rate. Nearly all the rates are of silanes and germanes, and none is of Mo, W, Ru, Rh or Ir, nor of an exchange between centres, a silylation, an addition to an oxo or a transfer of O.", "In 47 random cases with a rate, most of them small, a separate search from other random starts gave one over ten times higher in 1 (2%), by 300,000 times, and over ten times lower in 2.", "DFT refines only the potential's lowest saddle for a stage, unless that fails. "], "molecules": {"Ti(CH3)2Cp2": {"spin": "singlet", "reacting_bonds": ["Ti–C 2.36 Å, order 0.42; summed over that group's 5 donor atoms, 1.91"], "dipole_D": 1.65, "symmetry_number": 2}, "HCOOH": {"spin": "singlet", "reacting_bonds": ["H–O 0.97 Å, order 0.95"], "dipole_D": 1.52, "symmetry_number": 1}, "Ti(HCOO)(CH3)2Cp": {"spin": "singlet", "reacting_bonds": ["Ti–O 2.14 Å, order 0.53; summed over that group's 2 donor atoms, 1.07"], "dipole_D": 1.43, "symmetry_number": 1}, "CpH": {"spin": "singlet", "reacting_bonds": ["H–C 1.11 Å, order 0.92"], "dipole_D": 0.49, "symmetry_number": 2}}, "reaction_enthalpy_at_298_K_kJ_mol": {"ωB97M-V": -5.9, "PW6B95-D3(BJ)": 10.0, "PBE0-D3(BJ)": 1.3, "r²SCAN-D4": -11.9, "range": "21.9 kJ/mol, of values near zero", "signs": "differ"}, "of_which_zero_point_kJ_mol": -9.7, "reaction_entropy_at_298_K_J_mol_K": 23.6, "ωB97M-V_reaction_free_energy_at_1_bar_kJ_mol": {"100 °C": -14.7, "200 °C": -17.1, "300 °C": -19.5, "400 °C": -21.9}, "paths": [{"whole_spin": "singlet", "tries": 176, "path": "The lowest found. A lower one may exist.", "stages": [{"saddle_between": "the reactants' complex and the products' complex, by descents on the potential, whose saddle is like this one", "imaginary_mode_cm-1": "1406i", "enthalpy_over_the_free_reactants_at_298_K_kJ_mol": {"ωB97M-V": 98.0, "PW6B95-D3(BJ)": 103.2, "PBE0-D3(BJ)": 83.2, "r²SCAN-D4": 67.8, "range": "35.4 kJ/mol, 40% of their mean size", "signs": "agree"}, "of_which_zero_point_kJ_mol": -14.6, "entropy_at_298_K_J_mol_K": -165.1, "parting": ["Ti–C 2.46 Å, order 0.40; summed over that group's 5 donor atoms, 0.68", "H–O 1.24 Å, order 0.45"], "forming": ["Ti–O 2.02 Å, order 0.44", "H–C 1.41 Å, order 0.46"], "charge_on_the_first_reactants_atoms_e": 0.0, "structure_Å": "Ti 0.00 0.00 0.00; C 0.48 1.19 1.67; H 1.29 1.93 1.55; H 0.79 0.43 2.41; H -0.42 1.69 2.05; C 2.12 -0.09 -0.12; H 2.51 -0.60 -1.02; H 2.44 -0.68 0.76; H 2.60 0.90 -0.05; C 0.42 1.31 -1.89; H 1.44 1.45 -2.26; C -0.24 2.13 -0.94; H 0.19 2.99 -0.43; C -1.54 1.61 -0.75; H -2.28 1.99 -0.04; C -1.69 0.47 -1.58; H -2.56 -0.18 -1.62; C -0.48 0.29 -2.28; H -0.26 -0.52 -2.98; C 0.23 -2.36 -0.67; H 0.93 -1.90 -1.37; C -1.03 -2.85 -1.03; H -1.54 -2.66 -1.98; C -1.52 -3.67 0.03; H -2.30 -4.43 -0.10; C -0.47 -3.74 1.03; H -0.53 -4.29 1.97; C 0.58 -2.94 0.62; H 1.51 -2.76 1.17; O -1.45 -0.66 1.23; C -2.61 -0.97 1.58; H -3.19 -0.24 2.18; O -3.18 -2.06 1.32; H -2.39 -2.77 0.68"}]}], "rates": {"°C": [100, 200, 300, 400], "log10_rate_constant_cm3_per_molecule_and_s": {"ωB97M-V": [-28.2, -25.4, -23.5, -22.1], "PW6B95-D3(BJ)": [-28.9, -26.0, -24.0, -22.5], "PBE0-D3(BJ)": [-26.1, -23.8, -22.2, -21.0], "r²SCAN-D4": [-23.9, -22.1, -20.8, -19.8], "range": [5.0, 3.9, 3.2, 2.7]}, "ωB97M-V_log10_chance_per_collision": [-18.7, -16.0, -14.2, -12.8], "ωB97M-V_limited_at_300_°C_by": "a saddle", "ωB97M-V_tunnelling_factor_at_the_highest_saddle": [4.8, 2.4, 1.8, 1.5]}, "doubts": ["Some of these results are doubtful; see the notes after them."], "notes_on_the_results": {"doubts": ["On the potential the singlet saddle's descent towards the reactants stops in a strained form, about 80 kJ/mol over them. The way between the two wasn't sought, so the barrier may be higher."]}, "run_times": ["search over shapes, conformers and spins, with the learned potential OrbMol-v2 (29 atoms): 190 s on 16 vCPUs (AMD EPYC).", "ωB97X-D3(BJ) relaxations and vibrations, and single points in four functionals, in PySCF, 2 runs (23 to 29 atoms): 3,108 to 4,002 s each on 8 vCPUs (AMD EPYC).", "search over shapes, conformers and spins, with the learned potential OrbMol-v2, 3 runs (5 to 23 atoms): 20 to 85 s each on 4 vCPUs (AMD EPYC, Intel Xeon).", "ωB97X-D3(BJ) relaxations and vibrations, and single points in four functionals, in PySCF, 2 runs (5 to 11 atoms): 63 to 154 s each on 4 vCPUs (AMD EPYC).", "search for a reaction's path, with the learned potential OrbMol-v2, 2 runs (34 atoms): 1,482 to 2,042 s each on 16 vCPUs (AMD EPYC, Intel Xeon).", "ωB97X-D3(BJ) saddle search and vibrations, and single points in four functionals, in PySCF (34 atoms): 5,884 s on 16 vCPUs (AMD EPYC)."]}